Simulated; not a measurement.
{"series": "Wet etching by OH⁻ with N(CH₃)₄⁺, with 3 further water molecules: M(OH)₃–M′H₃", "what_changes": "the elements M and M′", "about": "These values are gathered from the members' own records, and the series may have further members that aren't given here. A pair of members is compared in the methods that have both. The methods disagree on it if two put it in opposite orders, each by more than any stated margin, and it's otherwise too close to tell if one is within that margin. Signs are counted likewise. A percentage is null where the mean size is within the margin. Agreement between methods doesn't show that they're right.", "quantities": [{"quantity": "the free-energy barrier at 25 °C, in kJ/mol, as the largest rise from the separate reactants, their complex or an intermediate", "methods_and_checks": ["Each cluster is a free molecule, whose name gives the bond that breaks after a dash, or as atoms 1 and 2 of its SMILES, and one step's rate isn't a film's etch rate. The functionals' values are def2-TZVPD single points by PySCF 2.15.1, in SMD water unless another continuum is named, on B3LYP-D4's structures, which a learned potential proposed, and with B3LYP-D4's vibrations. Any CCSD(T) is Psi4 1.11's DLPNO, with MP2's correction to the basis limit and ωB97M-V's solvation. The separate reactants are the cluster alone, and the etchant with its waters, each at 1 mol/L but for water, which is pure. Every method's barrier is along the path whose top is the lowest found by ωB97M-V, though it may start from a minimum beside that path, and every method's highest free energy is on that same path, which needn't be the lowest by the other methods. These calculations missed their check against measurements. ωB97M-V's barriers are 13 kJ/mol (17%) off on average for molecules in water, and order 49 of 53 clearly different pairs rightly, but its differences are about as far off as the measured ones are large. Against films' etch rates it's 27 kJ/mol (30%) off for Si, Ge and their compounds, and 44 (54%) too low for metals' oxides. It orders only 24 of 35 clear pairs of films rightly, and wrongly makes nitride faster than silica in dilute HF, and Ge slower than Si in H₂O₂.", "Water's own path also runs in such a bath, so a barrier above water's doesn't mean that this etchant slows the step.", "The etchant's parts start together, and the cost of bringing them together from a dilute bath is left out."], "members": [{"member": "Si(OH)₃–SiH₃", "note": "Associative. Its zero leaves out the coming together of C₄H₁₂N⁺ and OH⁻ from a dilute bath, whose free energy is +6 kJ/mol by ωB97M-V at 1 mol/L, from three waters round each.", "ωB97M-V": 49.9, "PBE0-D3(BJ)": 58.1, "r²SCAN-D4": 54.1, "LC-ωPBE-D3(BJ)": 53.0, "ωB97M-V in C-PCM": 54.0}, {"member": "Si(OH)₃–GeH₃", "note": "Associative. Its zero leaves out the coming together of C₄H₁₂N⁺ and OH⁻ from a dilute bath, whose free energy is +6 kJ/mol by ωB97M-V at 1 mol/L, from three waters round each.", "ωB97M-V": 56.0, "PBE0-D3(BJ)": 62.4, "r²SCAN-D4": 60.0, "LC-ωPBE-D3(BJ)": 57.6, "ωB97M-V in C-PCM": 63.1}, {"member": "Ge(OH)₃–SiH₃", "note": "Associative. Its zero leaves out the coming together of C₄H₁₂N⁺ and OH⁻ from a dilute bath, whose free energy is +6 kJ/mol by ωB97M-V at 1 mol/L, from three waters round each.", "ωB97M-V": 80.9, "PBE0-D3(BJ)": 82.6, "r²SCAN-D4": 86.8, "LC-ωPBE-D3(BJ)": 94.5, "ωB97M-V in C-PCM": 80.9}, {"member": "Ge(OH)₃–GeH₃", "note": "Associative. Its zero leaves out the coming together of C₄H₁₂N⁺ and OH⁻ from a dilute bath, whose free energy is +6 kJ/mol by ωB97M-V at 1 mol/L, from three waters round each.", "ωB97M-V": 69.2, "PBE0-D3(BJ)": 66.0, "r²SCAN-D4": 55.4, "LC-ωPBE-D3(BJ)": 78.1, "ωB97M-V in C-PCM": 58.4}], "agreement": {"margin": 4.0, "all methods": {"on_each_member's_sign": {"agree": 4, "disagree": 0}, "on_each_pair's_order": {"agree": 4, "disagree": 1, "too_close_to_tell": 1}}, "PBE0-D3(BJ) against ωB97M-V": {"on_each_member's_sign": {"agree": 4, "disagree": 0}, "on_each_pair's_order": {"agree": 5, "disagree": 0, "too_close_to_tell": 1}, "mean_difference": 3.27, "mean_absolute_difference_as_percent_of_the_mean_size": 7.6, "mean_absolute_difference_in_changes_between_members_as_percent_of_their_mean_size": 36.6}, "r²SCAN-D4 against ωB97M-V": {"on_each_member's_sign": {"agree": 4, "disagree": 0}, "on_each_pair's_order": {"agree": 4, "disagree": 1, "too_close_to_tell": 1}, "mean_difference": 0.075, "mean_absolute_difference_as_percent_of_the_mean_size": 10.9, "mean_absolute_difference_in_changes_between_members_as_percent_of_their_mean_size": 55.8}, "LC-ωPBE-D3(BJ) against ωB97M-V": {"on_each_member's_sign": {"agree": 4, "disagree": 0}, "on_each_pair's_order": {"agree": 6, "disagree": 0}, "mean_difference": 6.8, "mean_absolute_difference_as_percent_of_the_mean_size": 10.6, "mean_absolute_difference_in_changes_between_members_as_percent_of_their_mean_size": 39.4}, "ωB97M-V in C-PCM against ωB97M-V": {"on_each_member's_sign": {"agree": 4, "disagree": 0}, "on_each_pair's_order": {"agree": 5, "disagree": 1}, "mean_difference": 0.1, "mean_absolute_difference_as_percent_of_the_mean_size": 8.6, "mean_absolute_difference_in_changes_between_members_as_percent_of_their_mean_size": 54.4}}}, {"quantity": "the path's highest free energy above the separate reactants at 25 °C, in kJ/mol", "methods_and_checks": ["Each cluster is a free molecule, whose name gives the bond that breaks after a dash, or as atoms 1 and 2 of its SMILES, and one step's rate isn't a film's etch rate. The functionals' values are def2-TZVPD single points by PySCF 2.15.1, in SMD water unless another continuum is named, on B3LYP-D4's structures, which a learned potential proposed, and with B3LYP-D4's vibrations. Any CCSD(T) is Psi4 1.11's DLPNO, with MP2's correction to the basis limit and ωB97M-V's solvation. The separate reactants are the cluster alone, and the etchant with its waters, each at 1 mol/L but for water, which is pure. Every method's barrier is along the path whose top is the lowest found by ωB97M-V, though it may start from a minimum beside that path, and every method's highest free energy is on that same path, which needn't be the lowest by the other methods. These calculations missed their check against measurements. ωB97M-V's barriers are 13 kJ/mol (17%) off on average for molecules in water, and order 49 of 53 clearly different pairs rightly, but its differences are about as far off as the measured ones are large. Against films' etch rates it's 27 kJ/mol (30%) off for Si, Ge and their compounds, and 44 (54%) too low for metals' oxides. It orders only 24 of 35 clear pairs of films rightly, and wrongly makes nitride faster than silica in dilute HF, and Ge slower than Si in H₂O₂.", "Water's own path also runs in such a bath, so a barrier above water's doesn't mean that this etchant slows the step.", "The etchant's parts start together, and the cost of bringing them together from a dilute bath is left out."], "members": [{"member": "Si(OH)₃–SiH₃", "ωB97M-V": 28.1, "PBE0-D3(BJ)": 33.5, "r²SCAN-D4": 25.6, "LC-ωPBE-D3(BJ)": 36.4, "ωB97M-V in C-PCM": 17.8}, {"member": "Si(OH)₃–GeH₃", "ωB97M-V": 32.4, "PBE0-D3(BJ)": 36.3, "r²SCAN-D4": 30.3, "LC-ωPBE-D3(BJ)": 38.7, "ωB97M-V in C-PCM": 25.6}, {"member": "Ge(OH)₃–SiH₃", "ωB97M-V": 72.8, "PBE0-D3(BJ)": 72.5, "r²SCAN-D4": 74.5, "LC-ωPBE-D3(BJ)": 87.1, "ωB97M-V in C-PCM": 64.2}, {"member": "Ge(OH)₃–GeH₃", "ωB97M-V": 69.2, "PBE0-D3(BJ)": 66.0, "r²SCAN-D4": 55.4, "LC-ωPBE-D3(BJ)": 78.1, "ωB97M-V in C-PCM": 49.9}], "agreement": {"margin": 4.0, "all methods": {"on_each_member's_sign": {"agree": 4, "disagree": 0}, "on_each_pair's_order": {"agree": 4, "disagree": 0, "too_close_to_tell": 2}}, "PBE0-D3(BJ) against ωB97M-V": {"on_each_member's_sign": {"agree": 4, "disagree": 0}, "on_each_pair's_order": {"agree": 4, "disagree": 0, "too_close_to_tell": 2}, "mean_difference": 1.45, "mean_absolute_difference_as_percent_of_the_mean_size": 6.3, "mean_absolute_difference_in_changes_between_members_as_percent_of_their_mean_size": 17.6}, "r²SCAN-D4 against ωB97M-V": {"on_each_member's_sign": {"agree": 4, "disagree": 0}, "on_each_pair's_order": {"agree": 5, "disagree": 0, "too_close_to_tell": 1}, "mean_difference": -4.17, "mean_absolute_difference_as_percent_of_the_mean_size": 9.9, "mean_absolute_difference_in_changes_between_members_as_percent_of_their_mean_size": 27.4}, "LC-ωPBE-D3(BJ) against ωB97M-V": {"on_each_member's_sign": {"agree": 4, "disagree": 0}, "on_each_pair's_order": {"agree": 4, "disagree": 0, "too_close_to_tell": 2}, "mean_difference": 9.45, "mean_absolute_difference_as_percent_of_the_mean_size": 18.7, "mean_absolute_difference_in_changes_between_members_as_percent_of_their_mean_size": 14.4}, "ωB97M-V in C-PCM against ωB97M-V": {"on_each_member's_sign": {"agree": 4, "disagree": 0}, "on_each_pair's_order": {"agree": 5, "disagree": 0, "too_close_to_tell": 1}, "mean_difference": -11.2, "mean_absolute_difference_as_percent_of_the_mean_size": 22.2, "mean_absolute_difference_in_changes_between_members_as_percent_of_their_mean_size": 22.9}}}]}